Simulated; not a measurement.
{"formula": "Y3AuIn3", "space_group": "C2/m", "property": "plasma frequency and Fermi velocity", "method": {"name": "r²SCAN", "program": "The DFT code and BoltzTraP2 26.3.1", "known_error": "In our tests on 28 metals, its plasma frequencies missed the measured ones by 13% in the median and were mostly too high, most of all in the magnets Fe and FeSn, at 1.7 and 2.6 times the measured."}, "notes": ["BoltzTraP2 interpolated the bands from 1256 irreducible k-points. The sums over the Fermi surface are at 300 K, without spin–orbit coupling. The plasma frequency is Drude's, unscreened. All electrons are taken to have one mean free path λ, which isn't calculated. Correlations that make electrons heavier are left out."], "values": {"plasma_frequency_eV": 2.36, "rms_fermi_velocity_1e5_m_per_s": 3.54, "resistivity_times_mean_free_path_1e-16_ohm_m2": 34.3, "lowest_plasma_frequency_eV": 1.79, "highest_plasma_frequency_eV": 3.11, "resistivity_times_mean_free_path_along_best_axis_1e-16_ohm_m2": 21.9, "resistivity_times_mean_free_path_along_worst_axis_1e-16_ohm_m2": 52.5}, "structure": {"cell": {"a": 11.149, "b": 4.585, "c": 15.104, "beta": 108.99}, "sites": [["Y", "4i", 0.029, 0, 0.3798], ["Y", "4i", 0.1015, 0, 0.9233], ["Y", "4i", 0.2327, 0, 0.2328], ["Au", "4i", 0.2554, 0, 0.6213], ["In", "4i", 0.3597, 0, 0.4637], ["In", "4i", 0.3823, 0, 0.9239], ["In", "4i", 0.4842, 0, 0.7702]], "relaxed_in": "r²SCAN", "starting_structure": "a guess, made by putting other elements into a known structure and scaling its cell"}, "ground_state": {"method": "r²SCAN", "program": "dft", "energy_above_hull_meV_per_atom": 43, "magnetic_order": "none"}, "notes_on_the_results": {"notes": ["The plasma frequency is 3.11 eV along b, 1.95 normal to the bc plane and 1.79 along c, with a root mean square of 2.36. On their own k-mesh, these sums have 0.44 states per eV and atom at the Fermi level.", "The resistivity times λ is 21.9 × 10⁻¹⁶ Ω m² along b, 44.0 at 6° from the normal to the bc plane and 52.5 at 6° from c, with a harmonic mean of 34.3."]}, "run_times": {"this_property": ["r²SCAN single point with band energies, 7 runs (14 atoms, 144 k-points): from 33 s (bands at 64 k-points) to 1.8 min (bands at 1,256 k-points) on 16 vCPUs, summing to 7.5 min.", "BoltzTraP2, band interpolation and Boltzmann transport, 4 runs (14 atoms): from 3 s (9 bands, 64 irreducible k-points) to 8 s (11 bands, 1,256 irreducible k-points) on 4 vCPUs (AMD EPYC), summing to 20 s.", "Together these used 2.0 vCPU-hours."]}}